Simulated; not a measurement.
{"series": "Adsorption of HF on hydroxylated HfO₂, beyond DFT", "what_changes": "its form and face", "about": "These values are gathered from the members' own records, and the series may have further members that aren't given here. A pair of members is compared in the methods that have both. The methods disagree on it if two put it in opposite orders, each by more than any stated margin, and it's otherwise too close to tell if one is within that margin. Signs are counted likewise. A percentage is null where the mean size is within the margin. Agreement between methods doesn't show that they're right.", "quantities": [{"quantity": "adsorption energy, in eV", "methods_and_checks": ["Plane-wave PAW DFT, with one adsorbate in a periodic slab's cell. A learned potential proposed the poses, r²SCAN+rVV10 relaxed the best, and the other functionals took its lowest structure, which they relaxed again on metals and left as it was elsewhere, so another form may be lower in them. Each value is for the lowest structure found in which the adsorbate stays whole, counted from the clean slab and the free adsorbate, and is negative for binding. A member that reacted in every start, or in effect in its lowest structure, is missing. Reactions weren't searched for and no barrier was calculated, so a member with no remark on a lower product may be only metastable too. Members can also differ in their cell, as each one's coverage shows, and unlike surfaces in their slab's thickness and in how fully they're ended. The methods beyond DFT are single points on r²SCAN+rVV10's structures. The RPA takes the whole slab and PBEsol's orbitals, and rSE adds renormalised single excitations. A CCSD(T)-corrected value is RPA+rSE's on the slab, or failing that r²SCAN+rVV10's, plus CCSD(T)'s difference from it on a capped cluster."], "members": [{"member": "hydroxylated monoclinic HfO₂(-111), with 2.3 terminal OH and 2.3 bridging OH per nm²", "note": "0.8 per nm²; F bonded to the surface's Hf at 2.30 Å, hydrogen-bonded; the search also met a lower product of a reaction, at -1.87 eV in r²SCAN+rVV10; in r²SCAN+rVV10 its class is unchecked against measurements; in RPA+rSE its class is unchecked against measurements", "RPA+rSE": -0.71, "RPA": -0.54, "r²SCAN+rVV10": -0.77, "rev-vdW-DF2": -0.61, "RPBE-D3": -0.44, "HSE06-D3": -0.64, "ωB97M-V": -0.69}, {"member": "hydroxylated monoclinic HfO₂(001), with 7.6 bridging OH per nm²", "note": "0.9 per nm²; F bonded to the surface's Hf at 2.42 Å, hydrogen-bonded; the search also met a lower product of a reaction, at -1.67 eV in r²SCAN+rVV10; in r²SCAN+rVV10 its class is unchecked against measurements; in RPA+rSE its class is unchecked against measurements", "RPA+rSE": -0.73, "RPA": -0.54, "r²SCAN+rVV10": -0.79, "rev-vdW-DF2": -0.68, "RPBE-D3": -0.55, "HSE06-D3": -0.64, "ωB97M-V": -0.7}, {"member": "amorphous HfO₂ with 6.7 OH per nm²", "note": "0.8 per nm²; H bonded to the surface's O at 1.25 Å, hydrogen-bonded, with 1 F–H bond much stretched; the search also met a lower product of a reaction, at -1.55 eV in r²SCAN+rVV10; in r²SCAN+rVV10 its class is unchecked against measurements; its own record has a doubt; in RPA+rSE its class is unchecked against measurements", "RPA+rSE": -0.85, "RPA": -0.72, "r²SCAN+rVV10": -0.97, "rev-vdW-DF2": -0.91, "RPBE-D3": -0.76, "HSE06-D3": -0.95, "ωB97M-V": -0.81}], "agreement": {"margin": 0.05, "all methods": {"on_each_member's_sign": {"agree": 3, "disagree": 0}, "on_each_pair's_order": {"agree": 2, "disagree": 0, "too_close_to_tell": 1}}, "RPA against RPA+rSE": {"on_each_member's_sign": {"agree": 3, "disagree": 0}, "on_each_pair's_order": {"agree": 2, "disagree": 0, "too_close_to_tell": 1}, "mean_difference": 0.163, "mean_absolute_difference_as_percent_of_the_mean_size": 21.4, "mean_absolute_difference_in_changes_between_members_as_percent_of_their_mean_size": 42.9}, "r²SCAN+rVV10 against RPA+rSE": {"on_each_member's_sign": {"agree": 3, "disagree": 0}, "on_each_pair's_order": {"agree": 2, "disagree": 0, "too_close_to_tell": 1}, "mean_difference": -0.08, "mean_absolute_difference_as_percent_of_the_mean_size": 10.5, "mean_absolute_difference_in_changes_between_members_as_percent_of_their_mean_size": 42.9}, "rev-vdW-DF2 against RPA+rSE": {"on_each_member's_sign": {"agree": 3, "disagree": 0}, "on_each_pair's_order": {"agree": 2, "disagree": 0, "too_close_to_tell": 1}, "mean_difference": 0.03, "mean_absolute_difference_as_percent_of_the_mean_size": 9.2, "mean_absolute_difference_in_changes_between_members_as_percent_of_their_mean_size": 114.3}, "RPBE-D3 against RPA+rSE": {"on_each_member's_sign": {"agree": 3, "disagree": 0}, "on_each_pair's_order": {"agree": 2, "disagree": 0, "too_close_to_tell": 1}, "mean_difference": 0.18, "mean_absolute_difference_as_percent_of_the_mean_size": 23.6, "mean_absolute_difference_in_changes_between_members_as_percent_of_their_mean_size": 128.6}, "HSE06-D3 against RPA+rSE": {"on_each_member's_sign": {"agree": 3, "disagree": 0}, "on_each_pair's_order": {"agree": 2, "disagree": 0, "too_close_to_tell": 1}, "mean_difference": 0.02, "mean_absolute_difference_as_percent_of_the_mean_size": 11.4, "mean_absolute_difference_in_changes_between_members_as_percent_of_their_mean_size": 135.7}, "ωB97M-V against RPA+rSE": {"on_each_member's_sign": {"agree": 3, "disagree": 0}, "on_each_pair's_order": {"agree": 2, "disagree": 0, "too_close_to_tell": 1}, "mean_difference": 0.03, "mean_absolute_difference_as_percent_of_the_mean_size": 3.9, "mean_absolute_difference_in_changes_between_members_as_percent_of_their_mean_size": 14.3}}}]}